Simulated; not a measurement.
{"formula": "Bi2Nb3Se6", "space_group": "P6_3/mcm", "property": "orbital make-up of the electronic states", "method": {"name": "r²SCAN+rVV10, with Löwdin's projections of the states", "program": "our DFT code", "known_error": "In our tests on 61 crystals, our DFT code and VASP agreed within 0.05 eV on a centre and 1 point on a share nine times in ten, but another choice of orbitals often changes a share by 10 to 60% of itself, and typically moves a centre by 0.1 eV, or by 0.3 for an early metal's d and 0.7 for a metal's p."}, "notes": ["Our DFT code projects the states on free atoms' orbitals, made orthogonal by Löwdin's method, and our own script averages over energy, so counts and shares are approximate.", "A shell's centre is the mean energy of the middle 80% of its filled states, over all its element's atoms, and its marks are the means around their 10% and 90% points. Its count includes its share of the bonds, so a formally empty shell has one too.", "Energies are from the Fermi level, and states are counted down to −17 eV. A shell may have gaps between its marks, so its centre is a mean and needn't be a level. Weight in a distant band can pull a mark far out, and the centre too.", "Densities of states are of both spins, and are converged to about 5%, except beside narrow peaks and in dips. Those at the Fermi level are averaged over about 0.1 eV, so beside a steep edge they take in its tail.", "The rest of the states lies in shells that aren't named, such as most elements' outer s, or in no orbital, as between the atoms. Most metals' empty p shells aren't projected on, so their neighbours' counts and shares take in part of that weight.", "These states are calculated without spin–orbit coupling, which would split Bi 6p and Se 4p."], "values": {"filled_shells": {"Bi 6s": {"electrons_per_atom": 1.9, "centre_eV": -10.84, "lower_mark_eV": -12.5, "upper_mark_eV": -7.3}, "Bi 6p": {"electrons_per_atom": 2.8, "centre_eV": -2.6, "lower_mark_eV": null, "upper_mark_eV": -0.9}, "Nb 4d": {"electrons_per_atom": 4.2, "centre_eV": -2.63, "lower_mark_eV": null, "upper_mark_eV": -0.3}, "Se 4p": {"electrons_per_atom": 4.4, "centre_eV": -3.36, "lower_mark_eV": -5.4, "upper_mark_eV": -1.5}}, "states_at_the_fermi_level_per_eV_per_atom": 0.38, "mean_states_per_eV_per_atom_in_ranges_from_the_fermi_level": {"−1.5 to 0 eV": 0.48, "−0.3 to 0 eV": 0.64, "0 to 0.3 eV": 0.27, "0 to 1.5 eV": 0.29}, "shares_at_the_fermi_level_percent": {"Nb 4d": 74, "Se 4p": 18, "Bi 6p": 4, "the rest": 4}, "states_at_the_fermi_level_per_eV_per_atom_of_its_element": {"Bi 6s": 0.006, "Bi 6p": 0.087, "Nb 4d": 1.03, "Se 4p": 0.13}}, "structure": {"cell": {"a": 5.947, "c": 18.15}, "sites": [["Bi", "4d", "1/3", "2/3", 0], ["Nb", "6g", 0.3235, 0, 0.25], ["Se", "4e", 0, 0, 0.1549], ["Se", "8h", "1/3", "2/3", 0.1602]], "relaxed_in": "r²SCAN+rVV10", "starting_structure": "a guess, made by putting other elements into another crystal's structure, and relaxing or resizing it with learned potentials"}, "ground_state": {"method": "r²SCAN+rVV10", "program": "our DFT code", "energy_above_hull_meV_per_atom": 10, "magnetic_order": "none"}, "notes_on_the_results": {"notes": ["Part of Bi 6p lies far down, among the s bands, which pull its lower mark down to −7.0 eV, so that isn't given as a value.", "Part of Nb 4d lies far down, among the s bands, which pull its lower mark down to −8.1 eV, so that isn't given as a value.", "Within 1.5 eV of the Fermi level the density of states, per eV and atom and averaged over about 0.1 eV, is highest (0.83) at −0.30 eV. It stays above half of that from −0.62 to −0.03 eV. Within 1.5 eV of the Fermi level it is lowest (0.083) at +0.50 eV."]}, "run_times": {"this_property": ["Our DFT code, r²SCAN+rVV10 single point with density of states (22 atoms, 147 k-points, 676-point k-mesh for the density of states): 2.1 min on 16 vCPUs (Intel Xeon)."]}}